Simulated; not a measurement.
{"material": "Fd-3m Mg₂GeO₄(110) on Amm2 KNbO₃(010)", "family": "junctions of semiconductors and insulators", "design": {"substrate": "KNbO3", "film": "Mg2GeO4", "fit": 1}, "method": "One abrupt interface between two stoichiometric slabs in vacuum, at 0 K, with the film strained to the substrate. Indices are on the axes of each space group's standard setting. Each crystal was relaxed beforehand in r²SCAN+rVV10 in VASP. The learned potential PET-MAD ranked its faces and endings, and with D3 chose the arrangement, and but for magnetic metals and some other magnets set the film's thinning and inner displacements and each slab's far face, which DFT holds as they are. r²SCAN+rVV10 in our DFT code (PAW, 480 eV, dipole correction) relaxed up to 6 Å on each side of the interface, and the same atoms of each slab alone, for up to three pairs of endings. The values are those of the pair with the highest work of separation less the cost of its two cuts, which is the potential's less what the bare slabs gain in DFT. That pair's bare film is then compared, by its shape, with a table, made once beforehand, of the substrates that this library's calculations relaxed for the same cut of its face. Here the most like of them lies clearly above the lowest in a cell that tiles this one, of those with no more paired anions. So the film is also started from that lowest slab, strained to fit, and relaxed and run in the same way as the search's. It ends 0.18 J/m² lower, so the work of separation, the film's bare levels and the dipole are that film's. The field that carries the film's band edges to the interface in the joined cell is still fitted with the search's own film. Band edges are those of the unstrained bulk crystals in HSE06, plus any spin–orbit shift, lined up by the atoms' potentials in each slab's middle, and followed to the interface along any field there. The spin–orbit shifts of KNbO₃ and Mg₂GeO₄ are from r²SCAN in VASP.", "check_against_measurements": {"summary": "The valence offsets were compared with published measurements on 103 pairs, whatever face was measured, and the conduction offsets on 40, many of them derived from measured gaps. They were 0.91 and 0.93 eV off (root mean square). Half of the valence offsets were within 0.38 eV, but 19 missed by over 1 eV, and the worst by 3.9 eV. Sorted afterwards, those with a face that is said to be made neutral by a partly filled plane, or with a warning of a field, did no better than predicting no change, and those with a gap of over 6 eV were about 1.2 eV off. The work and the dipole are unchecked. About a fifth of the library was added after this comparison: most of its magnets, ordered alloys and semimetals, every crystal of over 24 atoms, and those with Pr, Nd or a noble gas.", "properties": {"valence offset": {"bar": "missed, with a mean error in a change of 0.92 eV, against a bar of 0.35 and 1.76 for predicting no change", "least_change_taken_as_resolved": "0.95 eV"}, "conduction offset": {"bar": "missed, with a mean error in a change of 0.70 eV, against a bar of 0.35 and 1.42 for predicting no change", "least_change_taken_as_resolved": "0.95 eV"}}}, "known_limit": "Our DFT code often warns that a k-mesh, which is shifted off Γ, lacks the crystal's symmetry. For 107 bulk crystals with that warning, the HSE06 gaps were within 0.1 eV of VASP's. Its effect on the slabs is untested.", "warnings": ["Nothing tests how far the two crystals would react in time, or whether this interface could be grown. Other faces, endings or oxygen contents can give very different values."], "caution": "Some of these results are doubtful; see the notes after them.", "substrate": {"formula": "KNbO3", "space_group": "Amm2", "lattice_lengths_A": [3.965, 5.683, 5.701], "face": "(010)", "cells_in_the_ending": 1, "outer_planes_before_relaxing": "O, KNbO at 1.4 Å, O₂ at 2.8 Å (the cut goes through a plane of O₂, and leaves it partly filled, with O)", "on_the_relaxed_bare_face": "each element's outermost atom lies at a depth of 0.0 Å for O, 0.9 Å for K and 1.4 Å for Nb", "hse06_gap_eV": 3.29, "r2scan_rvv10_gap_without_spin_orbit_coupling_eV": 2.38, "spin_orbit_coupling_included": true, "bare_ionisation_energy_eV": 7.58, "bare_electron_affinity_eV": 4.29}, "film": {"formula": "Mg2GeO4", "space_group": "Fd-3m", "lattice_lengths_A": [8.221, 8.221, 8.221], "face": "(110)", "cells_in_the_ending": 1, "outer_planes_before_relaxing": "MgO₂, Mg₂Ge₂O₄ at 1.5 Å, Mg₂O₄ at 2.9 Å (the cut goes through a plane of Mg₂O₄, and leaves it partly filled, with MgO₂)", "on_the_relaxed_bare_face": "each element's outermost atom lies at a depth of 0.0 Å for Mg, 0.1 Å for O and 1.3 Å for Ge", "note": "The lattice lengths are the unstrained crystal's, and the bare levels the strained film's.", "hse06_gap_eV": 5.25, "r2scan_rvv10_gap_without_spin_orbit_coupling_eV": 4.12, "spin_orbit_coupling_included": true, "bare_ionisation_energy_eV": 8.0, "bare_electron_affinity_eV": 2.75}, "fit": "1 cell of Mg₂GeO₄(110) on 2 of KNbO₃(010), with [1-10] along [001], in 45.2 Å² and 168 atoms; the film is strained by −1.9% and −3.5% in the plane and +2.0% along its normal", "values": {"valence_offset_eV": -0.13, "conduction_offset_eV": 1.83, "work_of_separation_J_per_m2": 2.81, "shortest_distance_across_A": 1.79, "interface_dipole_eV": 0.29, "alignment": "between types I and II, as the two valence edges are nearly level"}, "standard_errors": {}, "definitions": {"valence_offset_eV": "The film's valence edge less the substrate's.", "conduction_offset_eV": "The film's conduction edge less the substrate's.", "work_of_separation_J_per_m2": "The energy to part the interface into two relaxed slabs, with the film still strained.", "shortest_distance_across_A": "The shortest distance between an atom of the substrate and one of the film.", "interface_dipole_eV": "How far joining raises the film's levels against the substrate's, from where a common vacuum level puts them."}, "search": ["the learned potential PET-MAD, with D3's dispersion, relaxed 32 placings of 2 pairs of endings, and has a work of separation of 2.97 J/m² for this one, against its own bare slabs", "KNbO₃ ends, before relaxing and in one cell of its face, in O, KNbO at 1.4 Å, O₂ at 2.8 Å (the cut goes through a plane of O₂, and leaves it partly filled, with O)", "Mg₂GeO₄ ends, before relaxing and in one cell of its face, in MgO₂, Mg₂Ge₂O₄ at 1.5 Å, Mg₂O₄ at 2.9 Å (the cut goes through a plane of Mg₂O₄, and leaves it partly filled, with MgO₂)"], "other_endings": [], "bonding": "shortest distance across 1.79 Å (Ge–O, the film's atom first); contacts within 1.17 times their covalent radii and 0.7 Å of both atoms' shortest: Ge–O 2.2 per nm² at 1.79 Å, O–Nb 4.4 per nm² at 2.01–2.09 Å, Mg–O 6.6 per nm² at 2.02–2.13 Å, Mg–K 2.2 per nm² at 2.66 Å, O–K 6.6 per nm² at 2.72–3.12 Å, Ge–K 2.2 per nm² at 3.36 Å", "structure": {"cell_A": [[0.0, 5.701, 0.0], [-7.931, 0.0, 0.0], [0.0, 0.0, 53.76]], "symbols": "O K Nb O O O K Nb O O O K Nb O O O K Nb O O O K Nb O O O K Nb O O O K Nb O O O K Nb O O O K Nb O O O K Nb O O O K Nb O O O K Nb O O O K Nb O O O K Nb O O O Mg O Mg Mg Ge Ge O O O O O O Mg Mg O O Mg Mg Ge Ge O O O O O O Mg Mg O O Mg Mg Ge Ge O O O O O O Mg Mg O O Mg Mg Ge Ge O O O O O O Mg Mg O O Mg Mg Ge Ge O O O O O O Mg Mg O O Mg Mg Ge Ge O O O O O O Mg Mg O O Mg Mg Ge Ge O O O O O Mg O", "substrate_atoms": 70, "positions_from_the_learned_potential_A": [[-1.98, 1.57, 6.57], [-3.96, 0.03, 7.53], [-1.98, 2.7, 7.92], [-3.97, 3.1, 7.82], [-1.98, 1.57, 9.36], [-1.98, 4.51, 9.15], [-3.96, 2.86, 10.72], [-1.97, 5.6, 10.67], [-3.97, 0.09, 10.69], [-1.98, 4.35, 12.09], [-1.98, 1.5, 12.11], [-3.97, 5.68, 13.52], [-1.98, 2.76, 13.52], [-3.97, 2.94, 13.52], [-1.98, 1.5, 14.93], [-1.98, 4.35, 14.95], [-3.97, 2.83, 16.36], [-1.98, 5.61, 16.36], [-3.97, 0.09, 16.36], [-1.98, 4.35, 17.77], [-1.98, 1.5, 17.79], [-3.97, 5.68, 19.2], [-1.98, 2.76, 19.2], [-3.97, 2.94, 19.2], [-1.98, 1.5, 20.63], [-1.97, 4.35, 20.66], [-3.99, 2.87, 22.05], [-2.03, 5.61, 22.03], [-3.94, 0.08, 22.05], [-1.95, 4.36, 23.5], [-1.99, 1.49, 23.51], [-4.01, 0.21, 24.71], [-1.92, 2.8, 24.83], [-3.93, 3.09, 24.88], [-2.22, 1.48, 26.3], [-5.95, 1.57, 6.57], [-7.93, 0.03, 7.53], [-5.95, 2.7, 7.92], [-0.0, 3.1, 7.82], [-5.95, 1.57, 9.36], [-5.95, 4.51, 9.15], [-7.93, 2.86, 10.72], [-5.93, 5.6, 10.67], [-0.0, 0.09, 10.69], [-5.95, 4.35, 12.09], [-5.95, 1.5, 12.11], [0.0, 5.68, 13.52], [-5.95, 2.76, 13.52], [0.0, 2.94, 13.52], [-5.95, 1.5, 14.93], [-5.95, 4.35, 14.95], [0.0, 2.83, 16.36], [-5.95, 5.61, 16.36], [0.0, 0.09, 16.36], [-5.95, 4.35, 17.77], [-5.95, 1.5, 17.79], [0.0, 5.68, 19.2], [-5.95, 2.76, 19.2], [0.0, 2.94, 19.2], [-5.94, 1.52, 20.61], [-5.95, 4.38, 20.66], [-7.92, 2.85, 22.04], [-6.03, 5.63, 22.07], [-0.01, 0.13, 22.05], [-5.99, 4.42, 23.48], [-5.9, 1.55, 23.47], [-0.04, 0.02, 25.11], [-5.98, 2.78, 24.94], [-0.01, 2.91, 24.83], [-5.94, 1.49, 26.29], [-2.01, 4.21, 47.19], [-3.86, 4.21, 47.17], [-5.74, 4.21, 47.08], [-6.13, 2.89, 45.74], [-6.13, 5.52, 45.74], [-3.14, 1.36, 45.33], [-1.07, 4.21, 45.76], [-0.12, 5.66, 45.64], [-4.01, 5.66, 45.75], [-0.12, 2.75, 45.65], [-4.01, 2.76, 45.76], [-6.01, 4.21, 44.17], [-5.93, 1.36, 44.29], [-0.04, 1.36, 44.27], [-4.04, 4.21, 44.2], [-2.07, 4.21, 44.19], [-2.03, 1.36, 44.06], [-2.01, 5.6, 42.69], [-2.01, 2.82, 42.69], [-6.99, 4.21, 42.71], [-5.07, 1.36, 42.72], [-4.04, 2.79, 42.73], [-0.02, 2.74, 42.7], [-4.04, 5.62, 42.73], [-0.02, 5.67, 42.7], [-2.07, 1.36, 41.24], [-2.02, 4.2, 41.24], [-4.03, 4.21, 41.22], [-0.06, 1.36, 41.22], [-5.98, 1.35, 41.21], [-6.03, 4.21, 41.2], [-6.01, 2.78, 39.74], [-6.01, 5.63, 39.74], [-3.01, 1.35, 39.74], [-1.07, 4.21, 39.74], [-0.07, 5.67, 39.74], [-4.01, 5.6, 39.74], [-0.09, 2.76, 39.74], [-4.0, 2.8, 39.74], [-6.03, 4.21, 38.27], [-5.98, 1.35, 38.27], [-0.06, 1.36, 38.26], [-4.02, 4.21, 38.26], [-2.02, 4.2, 38.24], [-2.07, 1.36, 38.24], [-2.04, 5.63, 36.77], [-2.04, 2.78, 36.77], [-6.98, 4.2, 36.77], [-5.04, 1.36, 36.78], [-4.04, 2.82, 36.77], [-0.05, 2.75, 36.77], [-4.05, 5.61, 36.77], [-0.03, 5.65, 36.77], [-2.07, 1.36, 35.31], [-2.02, 4.2, 35.31], [-4.03, 4.21, 35.29], [-0.06, 1.36, 35.29], [-5.98, 1.35, 35.28], [-6.03, 4.21, 35.27], [-6.01, 2.78, 33.81], [-6.01, 5.63, 33.81], [-3.01, 1.35, 33.81], [-1.07, 4.21, 33.81], [-0.07, 5.67, 33.81], [-4.01, 5.6, 33.81], [-0.09, 2.76, 33.81], [-4.0, 2.8, 33.81], [-6.03, 4.21, 32.34], [-5.98, 1.35, 32.34], [-0.06, 1.36, 32.33], [-4.02, 4.21, 32.33], [-2.02, 4.2, 32.31], [-2.07, 1.36, 32.31], [-2.04, 5.63, 30.85], [-2.04, 2.78, 30.83], [-6.99, 4.21, 30.84], [-5.05, 1.36, 30.84], [-4.05, 2.81, 30.87], [-0.04, 2.75, 30.84], [-4.04, 5.62, 30.86], [-0.05, 5.66, 30.85], [-2.06, 1.34, 29.38], [-2.05, 4.21, 29.39], [-4.06, 4.23, 29.41], [-0.06, 1.32, 29.29], [-5.98, 1.33, 29.34], [-6.03, 4.24, 29.36], [-6.07, 2.79, 27.94], [-6.03, 5.68, 27.75], [-2.99, 1.35, 27.9], [-1.0, 4.19, 27.95], [-0.06, 5.64, 27.85], [-3.99, 5.61, 27.82], [-0.07, 2.75, 27.93], [-4.03, 2.76, 28.01], [-5.83, 4.18, 26.39], [-3.85, 4.06, 26.63], [-1.93, 4.19, 26.42]], "relaxed_positions_A": [[-1.98, 1.57, 6.57], [-3.96, 0.03, 7.53], [-1.98, 2.7, 7.92], [-3.97, 3.1, 7.82], [-1.98, 1.57, 9.36], [-1.98, 4.51, 9.15], [-3.96, 2.86, 10.72], [-1.97, 5.6, 10.67], [-3.97, 0.09, 10.69], [-1.98, 4.35, 12.09], [-1.98, 1.5, 12.11], [-3.97, 5.68, 13.52], [-1.98, 2.76, 13.52], [-3.97, 2.94, 13.52], [-1.98, 1.5, 14.93], [-1.98, 4.35, 14.95], [-3.97, 2.83, 16.36], [-1.98, 5.61, 16.36], [-3.97, 0.09, 16.36], [-1.98, 4.35, 17.77], [-1.98, 1.5, 17.79], [-3.97, 5.68, 19.2], [-1.98, 2.76, 19.2], [-3.97, 2.94, 19.2], [-1.98, 1.5, 20.62], [-1.97, 4.34, 20.64], [-4.0, 2.85, 22.04], [-2.02, 5.6, 22.03], [-3.94, 0.06, 22.04], [-1.96, 4.35, 23.48], [-1.99, 1.47, 23.49], [-4.02, 0.19, 24.7], [-1.93, 2.78, 24.84], [-3.93, 3.07, 24.86], [-2.22, 1.47, 26.29], [-5.95, 1.57, 6.57], [-7.93, 0.03, 7.53], [-5.95, 2.7, 7.92], [-0.0, 3.1, 7.82], [-5.95, 1.57, 9.36], [-5.95, 4.51, 9.15], [-7.93, 2.86, 10.72], [-5.93, 5.6, 10.67], [-0.0, 0.09, 10.69], [-5.95, 4.35, 12.09], [-5.95, 1.5, 12.11], [0.0, 5.68, 13.52], [-5.95, 2.76, 13.52], [0.0, 2.94, 13.52], [-5.95, 1.5, 14.93], [-5.95, 4.35, 14.95], [0.0, 2.83, 16.36], [-5.95, 5.61, 16.36], [0.0, 0.09, 16.36], [-5.95, 4.35, 17.77], [-5.95, 1.5, 17.79], [0.0, 5.68, 19.2], [-5.95, 2.76, 19.2], [0.0, 2.94, 19.2], [-5.94, 1.51, 20.6], [-5.95, 4.37, 20.65], [-7.92, 2.84, 22.03], [-6.02, 5.63, 22.07], [-0.01, 0.11, 22.04], [-5.99, 4.4, 23.47], [-5.89, 1.53, 23.44], [-0.04, 0.0, 25.11], [-5.99, 2.77, 24.93], [-0.01, 2.89, 24.82], [-5.94, 1.48, 26.27], [-2.01, 4.2, 47.19], [-3.86, 4.2, 47.17], [-5.74, 4.2, 47.08], [-6.13, 2.88, 45.74], [-6.13, 5.52, 45.74], [-3.14, 1.35, 45.34], [-1.07, 4.2, 45.76], [-0.12, 5.65, 45.65], [-4.01, 5.65, 45.76], [-0.12, 2.74, 45.65], [-4.01, 2.75, 45.76], [-6.01, 4.2, 44.18], [-5.93, 1.35, 44.29], [-0.04, 1.35, 44.27], [-4.04, 4.2, 44.2], [-2.07, 4.2, 44.19], [-2.03, 1.35, 44.06], [-2.01, 5.59, 42.69], [-2.01, 2.81, 42.69], [-6.99, 4.2, 42.71], [-5.07, 1.35, 42.72], [-4.04, 2.78, 42.73], [-0.02, 2.73, 42.7], [-4.04, 5.61, 42.73], [-0.02, 5.66, 42.7], [-2.07, 1.35, 41.24], [-2.02, 4.19, 41.24], [-4.03, 4.2, 41.22], [-0.06, 1.35, 41.22], [-5.98, 1.34, 41.21], [-6.03, 4.2, 41.21], [-6.01, 2.77, 39.74], [-6.01, 5.62, 39.74], [-3.01, 1.34, 39.74], [-1.07, 4.2, 39.74], [-0.07, 5.66, 39.74], [-4.01, 5.59, 39.74], [-0.09, 2.75, 39.74], [-4.0, 2.79, 39.74], [-6.03, 4.2, 38.28], [-5.98, 1.34, 38.28], [-0.06, 1.35, 38.26], [-4.02, 4.2, 38.26], [-2.02, 4.19, 38.24], [-2.07, 1.35, 38.24], [-2.04, 5.62, 36.78], [-2.04, 2.77, 36.78], [-6.98, 4.19, 36.78], [-5.04, 1.35, 36.78], [-4.04, 2.81, 36.78], [-0.05, 2.74, 36.78], [-4.05, 5.6, 36.78], [-0.03, 5.64, 36.78], [-2.07, 1.35, 35.31], [-2.02, 4.19, 35.31], [-4.03, 4.2, 35.29], [-0.06, 1.35, 35.29], [-5.98, 1.34, 35.28], [-6.03, 4.2, 35.28], [-6.01, 2.77, 33.81], [-6.01, 5.62, 33.81], [-3.01, 1.34, 33.81], [-1.07, 4.2, 33.81], [-0.07, 5.66, 33.81], [-4.01, 5.59, 33.81], [-0.09, 2.75, 33.81], [-4.0, 2.79, 33.81], [-6.03, 4.2, 32.35], [-5.98, 1.34, 32.35], [-0.06, 1.35, 32.33], [-4.02, 4.2, 32.33], [-2.02, 4.19, 32.31], [-2.07, 1.35, 32.31], [-2.04, 5.62, 30.86], [-2.04, 2.77, 30.84], [-6.98, 4.2, 30.85], [-5.05, 1.35, 30.84], [-4.05, 2.8, 30.86], [-0.03, 2.74, 30.84], [-4.04, 5.61, 30.85], [-0.04, 5.65, 30.84], [-2.05, 1.33, 29.38], [-2.05, 4.2, 29.38], [-4.06, 4.22, 29.41], [-0.06, 1.31, 29.29], [-5.97, 1.32, 29.34], [-6.03, 4.23, 29.35], [-6.07, 2.78, 27.93], [-6.03, 5.66, 27.76], [-2.99, 1.34, 27.9], [-0.99, 4.18, 27.95], [-0.07, 5.63, 27.83], [-3.99, 5.6, 27.81], [-0.07, 2.74, 27.92], [-4.03, 2.74, 27.99], [-5.83, 4.17, 26.37], [-3.85, 4.05, 26.62], [-1.93, 4.17, 26.4]], "largest_force_eV_per_A": 0.06}, "notes_on_the_results": {"warnings": ["KNbO₃'s bare levels, and so the dipole, are those of its partly filled plane, and may be far from a real surface's. So may the line-up, where the crystals hardly bond.", "Alone, the slab of Mg₂GeO₄ has states deep in its gap, as a face that isn't fully reconstructed does. Its bare levels, the dipole and the work may therefore be far from a real surface's, and so may the line-up where the crystals hardly bond.", "Alone, the slab of Mg₂GeO₄ has rearranged, moving an atom of O by 1.4 Å. Its bare levels are that slab's, and the work is measured against it.", "The joined cell is the search's own, and wasn't started again from the lower bare film, so it may not be the lowest. A lower one would have a higher work, and could have another line-up and dipole.", "The comparison with measurements had each search's own bare slabs and joined cell, so it doesn't test a work that is found this way."]}, "run_times": ["structure search with the learned potential PET-MAD and D3 (168 atoms): 529 s on 16 vCPUs (AMD EPYC).", "r²SCAN+rVV10 potentials and edges of a bulk crystal in our DFT code, 2 runs (5 to 14 atoms): 4 to 8 s each on 16 vCPUs (AMD EPYC, Intel Xeon).", "HSE06 band edges of a bulk crystal in our DFT code, 2 runs (5 to 14 atoms): 6 to 12 s each on 16 vCPUs (AMD EPYC).", "r²SCAN+rVV10 relaxation of a slab in our DFT code, 3 runs (70 to 168 atoms): 70 to 354 s each on 16 vCPUs (AMD EPYC, Intel Xeon).", "r²SCAN+rVV10 single point of a slab in our DFT code, 3 runs (70 to 168 atoms): 38 to 188 s each on 16 vCPUs (AMD EPYC).", "r²SCAN+rVV10 relaxation of the film that starts from the table's slab in our DFT code (98 atoms): 171 s on 16 vCPUs (Intel Xeon).", "r²SCAN+rVV10 single point of the film that starts from the table's slab in our DFT code (98 atoms): 277 s on 16 vCPUs (Intel Xeon).", "HSE06 band edges of KNbO₃, at listed points and over the zone, in our DFT code (5 atoms): 11 s on 16 vCPUs (Intel Xeon).", "HSE06 band edges of Mg₂GeO₄, at listed points and over the zone, in our DFT code (14 atoms): 14 s on 16 vCPUs (AMD EPYC)."]}